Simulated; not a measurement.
{"formula": "Fr2LiPd3F12", "space_group": "R-3m", "property": "orbital make-up of the electronic states", "method": {"name": "r²SCAN, with Löwdin's projections of the states", "program": "our DFT code", "known_error": "In our tests on 61 crystals, our DFT code and VASP agreed within 0.05 eV on a centre and 1 point on a share nine times in ten, but another choice of orbitals often changes a share by 10 to 60% of itself, and typically moves a centre by 0.1 eV, or by 0.3 for an early metal's d and 0.7 for a metal's p."}, "notes": ["Our DFT code projects the states on free atoms' orbitals, made orthogonal by Löwdin's method, and our own script averages over energy, so counts and shares are approximate.", "A shell's centre is the mean energy of the middle 80% of its filled states, over all its element's atoms, and its marks are the means around their 10% and 90% points. Its count includes its share of the bonds, so a formally empty shell has one too.", "What a shell has below the lowest energy that is counted, as in the 2s bands of N, O and F, is left out, so its count can be short.", "Energies are from the valence-band top, and states are counted down to −12 eV. A shell may have gaps between its marks, so its centre is a mean and needn't be a level. Weight in a distant band can pull a mark far out, and the centre too.", "The shares of the highest filled and the lowest empty state are means over any states that are degenerate with them. Those within 0.3 eV can differ, since a flatter band nearby can outweigh that state.", "The rest of the states lies in shells that aren't named, such as most elements' outer s, or in no orbital, as between the atoms. Most metals' empty p shells aren't projected on, so their neighbours' counts and shares take in part of that weight.", "The values leave out spin–orbit coupling.", "The remaining notes are on the crystal's structure and ground state.", "Nearly all the compounds of Fr from which the hull is built are copies of like elements' compounds, so a missing competing phase is likelier than usual.", "r²SCAN can choose the wrong magnetic order, or give one to a crystal that really has none."], "caution": "The crystal's structure or ground state is in some doubt; see the notes after the results.", "structure": {"cell": {"a": 7.652, "c": 17.572}, "sites": [["Fr", "6c", 0, 0, 0.3687], ["Li", "3a", 0, 0, 0], ["Pd", "9d", 0.5, 0, 0.5], ["F", "18h", 0.131, 0.869, 0.194], ["F", "18h", 0.1291, 0.8709, 0.9388]], "relaxed_in": "r²SCAN", "starting_structure": "a guess, made by putting other elements into another crystal's structure, with its cell estimated from like compounds, by learned potentials and a fit to DFT's volumes"}, "values": {"filled_shells": {"Pd 4d": {"electrons_per_atom": 7.9, "centre_eV": -3.24, "lower_mark_eV": -6.5, "upper_mark_eV": -1.0}, "F 2p": {"electrons_per_atom": 5.6, "centre_eV": -4.13, "lower_mark_eV": -6.3, "upper_mark_eV": -2.0}}, "shares_within_0.3_eV_of_the_valence_band_top_percent": {"Pd 4d": 58, "F 2p": 37, "the rest": 5}, "shares_within_0.3_eV_of_the_conduction_band_bottom_percent": {"Pd 4d": 62, "F 2p": 31, "the rest": 7}, "shares_of_the_highest_filled_state_percent": {"Pd 4d": 54, "F 2p": 42, "the rest": 4}, "shares_of_the_lowest_empty_state_percent": {"Pd 4d": 57, "F 2p": 34, "the rest": 9}, "other_spins_edge_below_the_valence_band_top_eV": 0.07, "other_spins_edge_above_the_conduction_band_bottom_eV": 0.03, "top_and_bottom_have_opposite_spins": false}, "ground_state": {"method": "r²SCAN", "program": "our DFT code", "energy_above_hull_meV_per_atom": 13, "magnetic_order": "ferrimagnetic", "kind_of_order_is_decided_in_this_method": false}, "notes_on_the_results": {"notes": ["The remaining notes are on the crystal's structure and ground state.", "The magnetic order is undecided, since the lowest states are too close to rank with confidence.", "The gap depends on the order: in r²SCAN and on the same k-points, another state, with opposed spins and no net moment, has a gap that is 0.15 eV wider.", "In its magnetic order, a distortion strains the crystal by up to 1.4% and shifts atoms by up to 0.06 Å, which is averaged out in the structure that is given.", "Without a U, the gap in r²SCAN of a compound with moments on an open d shell can be several times too narrow."]}, "run_times": {"this_property": ["Our DFT code, r²SCAN single point with density of states (18 atoms, 5×5×5 k-mesh, 9×9×9 k-mesh for the density of states, spin-polarised): 2.0 min on 16 vCPUs (Intel Xeon)."]}}